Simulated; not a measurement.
{"property": "how strain changes a point defect's energies", "host": "quartz-type GeO2", "formula": "GeO2", "defect": "Y on a site of Ge paired with Y on a site of Ge", "symbol": "Y_Ge–Y_Ge", "method": "Plane-wave PAW DFT, in a supercell of 126 sites with one k-point away from Γ, Gaussian smearing of 0.01 eV and no symmetry, at 0 K and without vibrations, dispersion or spin–orbit coupling. Each charge starts from its own lowest site, structure and spin, which a search of many sites, rebonded shapes and random moves had found in r²SCAN and HSE06, without strain and with an older build. HSE06 relaxed the atoms to 0.005 eV/Å without strain, and to 0.01 at each strain of the series. DD-r²SCAN and r²SCAN each moved the atoms again, without strain. Each method has its own lattice and elastic constants, and its cutoff's middle is 510 eV in HSE06, 570 eV in DD-r²SCAN and 570 eV in r²SCAN. DD-r²SCAN is a dielectric-dependent global hybrid on r²SCAN, whose 33.9% of exact exchange is the inverse of r²SCAN's optical permittivity. Each relaxed cell was searched for lower electronic states. A strained one starts from the unstrained structure and magnetic order, so another form may come lower under strain. Dipoles come from the stress less the perfect supercell's, averaged over the defect's own symmetry.", "known_error": "Against measurements, and as a share of their mean size, HSE06 missed the volumes of 12 dopants in Si, Ge, GaAs and diamond by 20% on average, the pressure shifts of 16 levels in Si, Ge, GaAs and InP by 19%, and the traceless dipoles of 6 defects in Si and diamond by 26%, with every clear sign right. Most of those levels' shifts are largely the band's own. No other host was checked, and so no oxide or nitride.", "definitions": "Strain and stress are positive in tension. The conventional cell's a lies along x and its b in the plane of x and y, and tensors are listed as xx, yy, zz, yz, xz and xy. The elastic dipole is minus the formation energy's slope in the strain, with the atoms' chemical potentials fixed. The relaxation volume is that energy's slope in the pressure, where 1 Å³ is 6.24 meV/GPa. It's the crystal's change of volume at a fixed number of sites. An atom's listed neighbours are only its nearest, and may leave out bonds that are over about a tenth longer. Under biaxial strain the crystal is a film on the named plane with a free face, and under uniaxial stress a bar along the named direction with free sides, both by linear elasticity. Slopes are for the printed orientation under each equivalent plane or direction. The series takes at each sign the one that lowers the energy most, as if the defect could turn. The values hold only for the printed form and its copies under the host's symmetry. Any form on an unlike site or along an unlike bond wasn't strained, though it can lie close in energy and have slopes of the other sign.", "notes": ["By the search it can also take the charge -2, at which it wasn't strained.", "In HSE06 even the far atoms around the charge 0 moved by a mean 0.11 Å, so its dipole probably depends on the supercell."], "host_crystal": {"space_group": "P3_121", "a_b_c_Å": {"HSE06": [5.066, 5.066, 5.698], "DD-r²SCAN": [4.996, 4.996, 5.633], "r²SCAN": [4.987, 4.987, 5.675]}, "volume_per_atom_Å3": {"HSE06": 14.07, "DD-r²SCAN": 13.53, "r²SCAN": 13.58}, "bulk_modulus_GPa": {"HSE06": 37, "DD-r²SCAN": 39, "r²SCAN": 40}, "elastic_constants_in_HSE06_GPa": {"C11": 62, "C12": 19, "C13": 22, "C14": -3, "C24": 3, "C33": 99, "C44": 37, "C56": -3, "C66": 22}, "band_gap_eV": {"HSE06": 5.51, "DD-r²SCAN": 7.84, "r²SCAN": 4.22}, "gap_under_pressure_meV_per_GPa": {"HSE06": 56.0, "DD-r²SCAN": 51.3, "r²SCAN": 41.7}}, "states": [{"charge": 0, "net_spin_μB": 0, "structure_in_HSE06": {"point_group_within_0.1_Å": "1", "in_words": "One Y has 3 O at 2.08 to 2.16 Å, 1 O at 2.33 Å and 1 O at 2.65 Å, and lies 0.74 Å from a site of Ge, which in the perfect crystal has 4 neighbours at a mean 1.74 Å. One Y lies between the sites, with 3 O at 2.07 to 2.24 Å and 3 O at 2.42 to 2.59 Å. One O lies between the sites, with 1 Ge at 1.72 Å and 2 Y at 2.24 to 2.33 Å. A site of Ge, which in the perfect crystal has 4 neighbours at a mean 1.74 Å, is empty, with 2 O at 1.79 to 1.80 Å from its middle. A site of O, which in the perfect crystal has 2 neighbours at a mean 1.74 Å, is empty, with 1 Ge at 1.80 Å from its middle. A site of O, which in the perfect crystal has 2 neighbours at a mean 1.74 Å, is empty, with 1 Y at 1.12 Å from its middle. In all, the count of empty sites is 3, and that of guests and atoms off their own sites 5. The host's other largest moves are O by 0.46 Å, O by 0.45 Å, O by 0.45 Å and O by 0.44 Å.", "nearest_atoms_Å": ["Ge -0.94 0.89 1.32", "O -1.19 1.92 -0.14", "Y 1.13 -2.29 0.64", "Y 0.54 0.70 -1.52", "O 0.09 -0.20 0.48", "O -0.56 -0.79 -2.44", "O 2.09 -0.70 -1.25", "O 2.36 -3.41 -0.61", "O 2.16 -2.36 2.48", "O 0.03 -3.96 1.46", "O -0.43 2.04 -3.29", "O 1.65 2.98 -2.04", "O -0.66 4.46 -1.68", "O 2.66 0.30 -3.74"]}, "Bader_charges_and_volumes_in_HSE06": "Y +2.32 e and 14.8 Å³; Y +2.29 e and 13.6 Å³; O -1.36 e and 16.6 Å³; the perfect host's Ge +2.60 e and 7.5 Å³; the perfect host's O -1.30 e and 17.3 Å³", "elastic_dipole_eV": {"HSE06": [6.5, 3.7, 6.5, 3.0, -0.3, -3.5], "DD-r²SCAN": [5.3, 4.1, 5.9, 3.1, -0.4, -4.9], "r²SCAN": [5.3, 4.5, 6.5, 2.3, -0.4, -5.0]}, "relaxation_volume_Å3": {"HSE06": 23.0, "DD-r²SCAN": 20.5, "r²SCAN": 20.8}, "slopes_of_the_formation_energy": {"meV_per_%_of_biaxial_strain": {"(0 0 1)": {"HSE06": -72, "DD-r²SCAN": -70, "r²SCAN": -68}}, "meV_per_%_of_strain_under_uniaxial_stress": {"[1 0 0]": {"HSE06": -48, "DD-r²SCAN": -36, "r²SCAN": -29}, "[1 1 0]": {"HSE06": 22, "DD-r²SCAN": 34, "r²SCAN": 37}, "[0 1 0]": {"HSE06": -55, "DD-r²SCAN": -74, "r²SCAN": -78}}}}], "agreement_of_the_methods": "Each of the defect's volumes and slopes has 3 methods. Of the 5 that aren't close to zero, they agree on every sign, and their range is a median 30% of the largest size.", "series_in_HSE06": {"hydrostatic_pressure": {"volume_change_%": [-1.5, 0.0, 1.5], "pressure_GPa": [0.57, 0.0, -0.55], "band_gap_eV": [5.543, 5.513, 5.48], "charge_0": {"change_in_formation_energy_meV": [80, 0, -81], "mean_distance_from_Y_to_its_3_nearest_O_Å": [2.131, 2.13, 2.128]}}, "biaxial_strain_on_(0 0 1)": {"strain_%": [-2.0, -1.0, 0.0, 1.0, 2.0], "stress_GPa": [-1.51, -0.73, 0.0, 0.7, 1.36], "volume_change_per_unit_strain": 1.55, "band_gap_eV": [5.557, 5.546, 5.513, 5.474, 5.432], "charge_0": {"change_in_formation_energy_meV": [126, 68, 0, -76, -155], "mean_distance_from_Y_to_its_3_nearest_O_Å": [2.131, 2.13, 2.13, 2.13, 2.129]}}, "uniaxial_stress_along_[1 0 0]_unless_another_is_named": {"strain_%": [-1.0, 0.0, 1.0], "stress_GPa": [-0.52, 0.0, 0.54], "volume_change_per_unit_strain": 0.58, "band_gap_eV": [5.525, 5.513, 5.498], "charge_0": {"direction": ["[1 1 0]", null, "[0 1 0]"], "change_in_formation_energy_meV": [-27, 0, -54], "mean_distance_from_Y_to_its_3_nearest_O_Å": [2.131, 2.13, 2.133]}}}, "run_times": ["HSE06 relaxation and search for lower states of the perfect supercell, in the DFT code (126 atoms): 28 s on one H200.", "HSE06 relaxation and search for lower states, in the DFT code (126 atoms): 31 s on one H100.", "HSE06 relaxations and searches for lower states under strain of the perfect supercell, in the DFT code, 4 runs (126 atoms): 42 to 70 s each on one H200.", "HSE06 relaxations and searches for lower states under strain, in the DFT code (126 atoms): 165 s on one H100.", "DD-r²SCAN relaxation and search for lower states of the perfect supercell, in the DFT code (126 atoms): 34 s on one H200.", "DD-r²SCAN relaxation and search for lower states, in the DFT code (126 atoms): 41 s on one H100.", "r²SCAN relaxation and search for lower states of the perfect supercell, in the DFT code (126 atoms): 163 s on 8 vCPUs (AMD EPYC).", "r²SCAN relaxation and search for lower states, in the DFT code (126 atoms): 231 s on 8 vCPUs (AMD EPYC 9755)."]}